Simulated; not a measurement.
{"formula": "V4CrFe", "space_group": "C2/m", "property": "Bader charges", "method": {"name": "r²SCAN, with Bader's analysis of the density", "program": "our DFT code", "known_error": "In our tests on over 100 crystals, our DFT code's and VASP's mean charges of an element differed by 0.01 e in the median, and by about 0.3 e at most, in perchlorates, where our DFT code's match a calculation with all the electrons."}, "notes": ["A Bader charge is not an oxidation state: in a salt it's usually smaller, and in an alloy it also counts how the atoms share the space.", "Our own script averages the atoms' charges, and gives any maximum of the density on a bond between two like atoms of a non-metal or metalloid to those atoms.", "Electrons between the atoms, as in an electride, count as an atom's unless the density has a maximum there.", "The remaining notes are on the crystal's structure and ground state.", "r²SCAN can give a metal moments that are too large, or that the real one lacks, and can choose the wrong order."], "caution": "The crystal's structure or ground state is in some doubt; see the notes after the results.", "values": {"mean_charges_e": {"V": 0.37, "Cr": -0.44, "Fe": -1.04}, "mean_basin_volumes_Å3": {"V": 11.7, "Cr": 13.4, "Fe": 14.8}}, "structure": {"cell": {"a": 9.303, "b": 2.923, "c": 5.802, "beta": 108.2}, "sites": [["V", "4i", 0.3368, 0, 0.6692], ["V", "4i", 0.3389, 0, 0.1683], ["Cr", "2a", 0, 0, 0], ["Fe", "2c", 0, 0, 0.5]], "relaxed_in": "r²SCAN", "starting_structure": "a guess, made by putting other elements into another crystal's structure, and relaxing or resizing it with learned potentials"}, "ground_state": {"method": "r²SCAN", "program": "our DFT code", "energy_above_hull_meV_per_atom": 0, "magnetic_order": "antiferromagnetic", "kind_of_order_is_decided_in_this_method": false}, "notes_on_the_results": {"notes": ["The remaining notes are on the crystal's structure and ground state.", "The magnetic order is undecided, since the lowest states are too close to rank with confidence."]}, "run_times": {"this_property": ["Our DFT code, r²SCAN single point with Bader charges (12 atoms, 576 k-points, spin-polarised): 2.2 min on 16 vCPUs (AMD EPYC)."]}}